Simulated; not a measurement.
{"subject": "a clean grain boundary", "material": "Ge (diamond)", "boundary": "Σ17 (223)[1-10] symmetric tilt boundary", "method": "Plane-wave PAW DFT in our DFT code, at 0 K, without vibrations or spin–orbit coupling. The cell is a periodic bicrystal of 176 atoms, with two equivalent boundaries about 15 Å apart. r²SCAN relaxed its atoms (to 0.01 eV/Å, from a shaken start in place of the program's test for saddles) and its third vector, with the other two held at r²SCAN's bulk lattice. The boundary's energy is the bicrystal's excess over the perfect crystal, on the same k-points in the plane. The work of separation is the energy to part one boundary into two faces in the same repeat, so it has no plastic work and no larger reconstruction. The faces are as the cut leaves them, and may keep part of the boundary. r²SCAN relaxed the faces on a coarser mesh, and their energy is on the bicrystal's. The values in HSE06 and PBEsol are single points on r²SCAN's structures, scaled evenly to each method's own bulk volume. The bicrystal's mesh has 4 k-points (2 in HSE06), a Gaussian smearing of 0.01 eV is extrapolated to none, and the smooth cutoff's middle is 450 eV in r²SCAN, 300 eV in HSE06 and 450 eV in PBEsol. The search for lower electronic states was on for these energies.", "search": "Potentials only proposed the structures. 3,817 trials, many with annealing, varied the grains' slide and the boundary's number of atoms, in repeats of up to 2 coincidence cells. Most ran on Tersoff's and Kumagai's potentials for silicon, scaled to this lattice, and the learned potential PET-MAD ranked the best. The first two searches, which were independent, did not end on the same energy. r²SCAN relaxed 4 candidates, and this is the lowest that ended soundly, or the simplest within 0.003 J/m² plus 0.7% of it. The cut is the weakest that the potential found among 109 flat and wavy ones, with the two weakest compared in r²SCAN.", "lab_check": "Our energies of semiconductors' boundaries have no lab check, as we found no usable measurement in Si or Ge.", "our_tests": "These are of samples from all our crystals. Of 62 boundaries searched again, about three times as long and from other seeds, 4 fell by 3 to 5% in energy and no other by over 1%. In 30, grains 1.7 times as thick changed the energy by 1.3% on average (at most 6.5%), and the excess volume by 0.03 Å (10% of its mean). Relaxing 13 again, with no symmetry and the program's own tolerances and test for saddles, left 12 within 0.5%, while one grain of the other transformed. On six, VASP's r²SCAN was within 3% of our DFT code's in the work of separation, and in the energy within 4%, or 0.003 J/m² for a twin of 0.02.", "doubts": ["Its work of separation is an upper bound, as a larger repeat or a further search may find a weaker cut.", "Some of these results are doubtful; see the notes after them."], "geometry": {"relation": "The upper grain is the lower one turned by 180° about the boundary's normal.", "disorientation_deg": 61.9, "lower_grain's_directions": {"x": "[1-10]", "y": "[33-4]"}, "r²SCAN_lattice_constants_A": [5.677, 5.677, 5.677], "in_series": ["symmetric tilt about [1-10], at 86.6° (the tilt angle, which is 0° on (001))"]}, "boundary_energy_J_m2": {"r²SCAN": 0.426, "HSE06": 0.391, "PBEsol": 0.363}, "work_of_separation_J_m2": {"r²SCAN": 1.96, "HSE06": 1.93, "PBEsol": 1.8}, "agreement": "The methods agree on the sign of the boundary's energy, and span 15% of r²SCAN's value. The methods agree on the sign of the work of separation, and span 8% of r²SCAN's value.", "r²SCAN_plain_faces": {"about": "r²SCAN relaxed the perfect crystal's slab, 14 Å thick or more and in its smallest repeat, at the flat cut on this plane that the potential found weakest. Where the grains' planes differ, it's the mean of their two slabs. The work to those faces is the work of that cleaving less the boundary's energy.", "work_of_cleaving_the_perfect_crystal_J_m2": 2.34, "work_of_separation_to_those_faces_J_m2": 1.91}, "r²SCAN_form": {"about": "A bond joins atoms within 3.07 Å. An atom is disturbed if its nearest shells, of twelve or more atoms, lie, as a root mean square, over a tenth of the shortest bond from their places in either grain. A hole's radius is the distance from its middle to the nearest nucleus. Counts are for one boundary.", "excess_volume_A3_per_A2": 0.24, "repeat_in_coincidence_cells": 2, "repeat's_area_A2": 132.9, "the_boundary's_plane_is": "no mirror or glide plane", "disturbed_atoms_per_nm2": 37.6, "net_bonds_missing_per_nm2": 0.0, "bonds_cut_in_separation_per_nm2": 7.5, "shortest_distances_A": {"bicrystal": {"Ge–Ge": 2.37}, "bulk": {"Ge–Ge": 2.46}}, "roomiest_hole's_radius_A": {"bicrystal": 2.98, "bulk": 2.46}}, "r²SCAN_sites": {"about": "The 12 most disturbed of the boundary's unlike sites, and then the bulk's.", "columns": ["element", "height_over_the_boundary_A", "in_each_repeat", "bonds", "shortest_bond_A", "mean_bond_A", "voronoi_volume_A3", "bader_charge_e"], "rows": [["Ge", 0.83, 2, 4, 2.45, 2.46, 24.9, -0.02], ["Ge", -1.26, 2, 4, 2.46, 2.51, 25.2, -0.01], ["Ge", 2.35, 2, 4, 2.44, 2.48, 23.4, -0.02], ["Ge", -0.14, 1, 4, 2.45, 2.49, 24.1, 0.01], ["Ge", -0.37, 2, 4, 2.39, 2.42, 21.1, -0.02], ["Ge", -0.14, 1, 4, 2.49, 2.52, 24.8, 0.02], ["Ge", 1.23, 1, 4, 2.48, 2.51, 25.4, 0.05], ["Ge", 1.27, 1, 4, 2.45, 2.46, 22.5, -0.01], ["Ge", 0.03, 1, 4, 2.43, 2.45, 23.9, -0.01], ["Ge", 0.03, 1, 4, 2.43, 2.45, 23.8, -0.01], ["Ge", -0.9, 2, 4, 2.44, 2.48, 24.3, 0.0], ["Ge", 0.64, 2, 4, 2.4, 2.46, 23.2, 0.0], ["Ge", "bulk", null, 4, 2.46, 2.46, 22.9, 0.0]]}, "band_edges_eV": {"about": "The bicrystal's levels are of its sampled k-points alone, which can miss their extremes by tenths of an eV, and a level within about 0.05 eV of an edge can't be told from it. The grains' edges are the perfect crystal's, aligned by the potentials at the atoms in their middles, and where the grains differ, the edge nearer to midgap is taken, and their offset alone narrows the cell's gap. A level beyond its edge, or a gap wider than the crystal's, comes from that sampling or the thin grains, and means only that no level was found in the gap there.", "r²SCAN": {"gap": 0.47, "the_perfect_crystal's_gap": 0.35, "highest_filled_level_over_the_valence_edge": -0.21, "lowest_empty_level_over_the_conduction_edge": -0.1}, "HSE06": {"gap": 0.79, "the_perfect_crystal's_gap": 0.71, "highest_filled_level_over_the_valence_edge": -0.22, "lowest_empty_level_over_the_conduction_edge": -0.14}}, "r²SCAN_other_forms": [{"repeat_in_coincidence_cells": 2, "boundary_energy_J_m2": 0.45, "excess_volume_A3_per_A2": 0.24}, {"repeat_in_coincidence_cells": 2, "boundary_energy_J_m2": 0.457, "excess_volume_A3_per_A2": 0.34}], "r²SCAN_structure": {"about": "The relaxed bicrystal, in Cartesian Å. One boundary lies at z = 15.39, and the other at about 0.", "cell": [[8.028, 0.0, 0.0], [0.0, 16.55, 0.0], [0.0, 0.0, 30.779]], "atoms": ["Ge 6.02 16.51 0.03", "Ge 2.01 0.05 0.03", "Ge 3.99 13.03 0.64", "Ge 0.03 13.03 0.64", "Ge 7.92 8.39 0.83", "Ge 4.12 8.39 0.83", "Ge 2.01 9.62 1.23", "Ge 6.02 9.87 1.27", "Ge 7.96 4.34 1.55", "Ge 4.08 4.34 1.55", "Ge 2.01 0.85 2.32", "Ge 6.02 0.71 2.33", "Ge 7.30 6.56 2.35", "Ge 4.74 6.56 2.35", "Ge 6.02 3.16 2.53", "Ge 2.01 3.36 2.53", "Ge 3.99 13.76 3.02", "Ge 0.02 13.76 3.02", "Ge 3.99 16.28 3.29", "Ge 0.03 16.28 3.29", "Ge 2.01 10.33 3.69", "Ge 6.02 10.43 3.71", "Ge 2.01 12.78 4.07", "Ge 6.02 12.86 4.08", "Ge 7.96 7.03 4.65", "Ge 4.08 7.03 4.65", "Ge 8.00 9.46 4.81", "Ge 4.04 9.46 4.81", "Ge 2.01 3.67 5.00", "Ge 6.02 3.67 5.00", "Ge 2.01 6.06 5.57", "Ge 4.01 0.22 5.69", "Ge 0.01 0.22 5.69", "Ge 6.02 6.04 5.76", "Ge 4.01 2.67 6.02", "Ge 0.00 2.67 6.02", "Ge 2.01 13.31 6.47", "Ge 6.02 13.35 6.48", "Ge 2.01 15.78 6.69", "Ge 6.02 15.81 6.69", "Ge 8.01 9.93 7.22", "Ge 4.03 9.93 7.22", "Ge 8.02 12.35 7.50", "Ge 4.02 12.35 7.50", "Ge 2.01 6.55 8.03", "Ge 6.02 6.53 8.17", "Ge 2.01 9.00 8.26", "Ge 6.02 8.98 8.37", "Ge 4.01 3.18 8.45", "Ge 0.01 3.18 8.45", "Ge 6.02 16.31 9.06", "Ge 2.01 16.28 9.06", "Ge 3.99 5.57 9.15", "Ge 0.03 5.57 9.15", "Ge 6.02 2.21 9.43", "Ge 2.01 2.18 9.44", "Ge 8.03 12.83 9.88", "Ge 4.02 12.83 9.88", "Ge 8.02 15.25 9.97", "Ge 4.02 15.25 9.97", "Ge 2.01 9.50 10.67", "Ge 6.02 9.49 10.83", "Ge 2.01 11.96 11.01", "Ge 6.02 11.95 11.02", "Ge 3.99 6.06 11.65", "Ge 0.03 6.06 11.65", "Ge 6.02 2.72 11.83", "Ge 2.01 2.66 11.84", "Ge 3.95 8.54 11.85", "Ge 0.06 8.54 11.85", "Ge 8.00 15.77 12.29", "Ge 4.04 15.77 12.29", "Ge 8.00 1.60 12.64", "Ge 4.04 1.60 12.64", "Ge 6.02 5.05 12.68", "Ge 2.01 4.98 12.70", "Ge 2.01 12.70 13.39", "Ge 6.02 12.51 13.43", "Ge 2.01 15.10 13.45", "Ge 6.02 14.97 13.48", "Ge 3.30 9.31 14.13", "Ge 0.71 9.31 14.13", "Ge 3.94 11.70 14.49", "Ge 0.07 11.70 14.49", "Ge 4.05 1.35 15.02", "Ge 8.00 1.35 15.02", "Ge 2.01 4.68 15.25", "Ge 6.02 4.83 15.25", "Ge 2.01 0.04 15.42", "Ge 6.02 16.50 15.42", "Ge 4.04 3.52 16.03", "Ge 8.00 3.52 16.03", "Ge 3.90 8.16 16.22", "Ge 0.11 8.16 16.22", "Ge 6.02 6.93 16.62", "Ge 2.01 6.68 16.66", "Ge 0.06 12.21 16.93", "Ge 3.95 12.21 16.93", "Ge 6.02 15.70 17.71", "Ge 2.01 15.84 17.72", "Ge 0.72 9.99 17.74", "Ge 3.29 9.99 17.74", "Ge 2.01 13.39 17.92", "Ge 6.02 13.19 17.92", "Ge 4.03 2.79 18.41", "Ge 8.01 2.79 18.41", "Ge 4.04 0.27 18.68", "Ge 8.00 0.27 18.68", "Ge 6.02 6.22 19.08", "Ge 2.01 6.12 19.10", "Ge 6.02 3.77 19.46", "Ge 2.01 3.69 19.47", "Ge 0.07 9.52 20.04", "Ge 3.95 9.52 20.04", "Ge 0.02 7.09 20.20", "Ge 3.99 7.09 20.20", "Ge 6.02 12.88 20.39", "Ge 2.01 12.88 20.39", "Ge 6.02 10.49 20.96", "Ge 4.02 16.33 21.08", "Ge 8.02 16.33 21.08", "Ge 2.01 10.51 21.15", "Ge 4.01 13.88 21.41", "Ge 8.03 13.88 21.41", "Ge 6.02 3.24 21.86", "Ge 2.01 3.20 21.87", "Ge 6.02 0.78 22.08", "Ge 2.01 0.74 22.08", "Ge 0.02 6.62 22.61", "Ge 3.99 6.62 22.61", "Ge 0.01 4.20 22.89", "Ge 4.01 4.20 22.89", "Ge 6.02 10.00 23.42", "Ge 2.01 10.02 23.56", "Ge 6.02 7.55 23.65", "Ge 2.01 7.57 23.76", "Ge 4.02 13.37 23.84", "Ge 8.02 13.37 23.84", "Ge 6.02 0.27 24.45", "Ge 2.01 0.24 24.45", "Ge 4.04 10.98 24.54", "Ge 8.00 10.98 24.54", "Ge 2.01 14.34 24.82", "Ge 6.02 14.37 24.83", "Ge 0.00 3.72 25.27", "Ge 4.01 3.72 25.27", "Ge 0.01 1.30 25.36", "Ge 4.01 1.30 25.36", "Ge 6.02 7.05 26.06", "Ge 2.01 7.06 26.22", "Ge 6.02 4.59 26.40", "Ge 2.01 4.60 26.41", "Ge 4.04 10.49 27.04", "Ge 8.00 10.49 27.04", "Ge 2.01 13.83 27.22", "Ge 6.02 13.89 27.23", "Ge 4.07 8.01 27.24", "Ge 7.97 8.01 27.24", "Ge 0.02 0.78 27.68", "Ge 3.99 0.78 27.68", "Ge 0.02 14.95 28.03", "Ge 3.99 14.95 28.03", "Ge 2.01 11.50 28.06", "Ge 6.02 11.57 28.09", "Ge 6.02 3.85 28.78", "Ge 2.01 4.04 28.82", "Ge 6.02 1.45 28.84", "Ge 2.01 1.58 28.87", "Ge 4.73 7.24 29.52", "Ge 7.31 7.24 29.52", "Ge 7.96 4.85 29.88", "Ge 4.08 4.85 29.88", "Ge 3.98 15.20 30.41", "Ge 0.03 15.20 30.41", "Ge 6.02 11.87 30.64", "Ge 2.01 11.72 30.64"]}, "notes_on_the_results": {"doubts": ["Few or none of the search's random starts led straight to this form, so a lower one may well exist.", "On the final mesh the cleaved cell has a force of 0.5 eV/Å left.", "The grains are distorted even in their middles (an atom's neighbours lie up to 0.21 Å from their places), so the two boundaries interact. ", "Its other forms may differ from it only in their grains' thickness."]}, "run_times": ["search for the boundary's low forms, on Tersoff's potential for silicon (in LAMMPS) and the learned potential PET-MAD, 2 runs: 969 to 1,259 s each on 16 vCPUs (AMD EPYC, Intel Xeon).", "search for the boundary's low forms, on Kumagai's potential for silicon (in LAMMPS) and the learned potential PET-MAD, 2 runs: 966 to 1,241 s each on 16 vCPUs (AMD EPYC).", "r²SCAN relaxation of the bulk, in our DFT code (2 atoms): 6 s on 16 vCPUs (AMD EPYC).", "r²SCAN relaxation of one form of the boundary, with single points of it and of the perfect crystal, in our DFT code, 4 runs (88 to 176 atoms): 124 to 515 s each on 16 vCPUs (AMD EPYC, Intel Xeon).", "r²SCAN single points of the bicrystal and the perfect crystal, in our DFT code, 3 runs (176 atoms): 23 to 25 s each on one H100.", "search for the weakest cut, on the learned potential PET-MAD (176 atoms): 112 s on 16 vCPUs (Intel Xeon).", "r²SCAN relaxation and single point of the cleaved cell, in our DFT code, 3 runs (42 to 176 atoms): 19 to 42 s each on one H100.", "HSE06 relaxation of the bulk, in our DFT code (2 atoms): 26 s on 16 vCPUs (AMD EPYC).", "HSE06 single points of the bicrystal and the perfect crystal, in our DFT code (176 atoms): 52 s on one H100.", "HSE06 single point of the cleaved cell, in our DFT code (176 atoms): 54 s on one H100.", "PBEsol relaxation of the bulk, in our DFT code (2 atoms): 5 s on 16 vCPUs (AMD EPYC).", "PBEsol single points of the bicrystal and the perfect crystal, in our DFT code (176 atoms): 18 s on one H100.", "PBEsol single point of the cleaved cell, in our DFT code (176 atoms): 20 s on one H100.", "search for the perfect crystal's weakest flat cut, on the learned potential PET-MAD (42 atoms): 32 s on 8 vCPUs (AMD EPYC)."]}